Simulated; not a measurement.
{"formula": "RaSrZrSnO6", "space_group": "F-43m", "property": "Bader charges", "method": {"name": "r²SCAN, with Bader's analysis of the density", "program": "our DFT code", "known_error": "In our tests on over 100 crystals, our DFT code's and VASP's mean charges of an element differed by 0.01 e in the median, and by about 0.3 e at most, in perchlorates, where our DFT code's match a calculation with all the electrons."}, "notes": ["A Bader charge is not an oxidation state: in a salt it's usually smaller, and in an alloy it also counts how the atoms share the space.", "Our own script averages the atoms' charges, and gives any maximum of the density on a bond between two like atoms of a non-metal or metalloid to those atoms.", "The values leave out spin–orbit coupling.", "The remaining notes are on the crystal's structure and ground state.", "Nearly all the compounds of Ra from which the hull is built are copies of like elements' compounds, so a missing competing phase is likelier than usual.", "The gap in r²SCAN is typically 20 to 30% too narrow, by our tests."], "values": {"mean_charges_e": {"Ra": 1.61, "Sr": 1.65, "Zr": 2.64, "Sn": 2.56, "O": -1.41}, "mean_basin_volumes_Å3": {"Ra": 23.8, "Sr": 17.6, "Zr": 9.8, "Sn": 9.6, "O": 13.8}}, "structure": {"cell": {"a": 8.317}, "sites": [["Ra", "4a", 0, 0, 0], ["Sr", "4b", 0.5, 0.5, 0.5], ["Zr", "4c", 0.25, 0.25, 0.25], ["Sn", "4d", 0.75, 0.75, 0.75], ["O", "24g", 0.5015, 0.25, 0.25]], "relaxed_in": "r²SCAN", "starting_structure": "a guess, made by putting other elements into another crystal's structure, with its cell estimated from like compounds, by learned potentials and a fit to DFT's volumes"}, "ground_state": {"method": "r²SCAN", "program": "our DFT code", "energy_above_hull_meV_per_atom": 27, "magnetic_order": "none"}, "run_times": {"this_property": ["Our DFT code, r²SCAN single point with Bader charges (10 atoms, 7×7×7 k-mesh): 13 s on 4 vCPUs (Intel Xeon)."]}}